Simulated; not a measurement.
{"reaction": "RuCl4 + NH3 → RuH(NH2)Cl4", "what": "Oxidative addition in the gas: the metal inserts into the N–H bond of NH3.", "about": "One reaction of two uncharged molecules in the gas. The first is a precursor for atomic layer or chemical vapour deposition, a fragment of one or the product of its earlier exchanges, and the other a co-reactant, etchant, by-product or radical that it may meet. Such reactions run where doses overlap, and are only analogues of those on a surface. The reaction was listed by rule, so the same pair may react faster in another way, and its molecules may never have been made. Each is taken as a monomer, though some, such as BH3 and many of Al's, dimerise. Formulas show which atoms are joined, and no multiple bonds.", "method": {"program": "PySCF 2.15.1, in Gaussian basis sets with density fitting. Elements beyond Kr have scalar-relativistic core potentials, and lighter ones no relativity.", "search": "The learned potential OrbMol-v2 searched each molecule's shapes, conformers and spins. It sought the path from random guesses with the bonds half made, and by drawing the free molecules together, and followed each saddle down on both sides. Isomers of one complex are taken to interconvert freely.", "structures": "The lowest few forms of each molecule and the lowest path's saddles were relaxed in ωB97X-D3(BJ), in def2-TZVP with def2-SVP on C and H. So were that path's intermediates, and the reactants' complex and the deepest one where the potential binds them by over 34 kJ/mol, in one whole spin. That functional also gave the harmonic vibrations (by finite differences), the dipoles, the Mayer bond orders and the Hirshfeld charges, whose free atoms are spherical, spin-restricted Hartree–Fock ones.", "energies": "Single points on those structures in def2-TZVPD, with no counterpoise correction. ωB97M-V is the main method, and each molecule has the spin that is lowest in it. Open shells are unrestricted, and so is a singlet saddle, pair's complex or molecule with a partly filled d shell, where ωB97X-D3(BJ) finds that lower. Those states were tested for stability only in that functional, from which the others start. The d⁰ molecules of Cr, Ru and Os were tested too, unless a doubt says otherwise, but are taken as open shells only where all four functionals prefer that by 8 kJ/mol or more, since exact exchange favours it. Other singlet molecules are restricted and untested. r²SCAN has no exact exchange, and usually puts barriers too low. Spin–orbit coupling is left out, but for the levels of free O, OH and halogen atoms, which are from separate first-order PBE0 runs in our DFT code.", "thermal_terms": "Ideal gases at 1 bar, of rigid rotors with unscaled harmonic vibrations, each in one conformer. The entropy of modes under about 100 cm⁻¹ is damped by Grimme's formula. All the methods share these terms."}, "known_errors": ["Against measurements on small molecules, ωB97M-V missed three of our five marks. Its reaction enthalpies are off by 7 kJ/mol on average (8%) in 27 cases with no transition metal, which passed, and by 20 (24%) in 14 with one, which missed. Its 16 rates of abstraction are off threefold on average, which passed. Its 12 other rates are off twentyfold, and their changes between like cases by 106%, which missed. The worst are its only two of transition metals: Ti(NMe2)4 with NH3 is ten million times too slow, for no known reason, and Fe(CO)4 with H2, which changes spin, 20,000 times too fast. Its 20 activation energies are off by 7 kJ/mol (42%), which missed. In that order CCSD(T), which lacks that Ti case, is off by 6%, 16%, elevenfold, eightfold and 21%. Four more cases have no calculated rate. Nearly all the rates are of silanes and germanes, and none is of Mo, W, Ru, Rh or Ir, nor of an exchange between centres, a silylation, an addition to an oxo or a transfer of O.", "In 47 random cases with a rate, most of them small, a separate search from other random starts gave one over ten times higher in 1 (2%), by 300,000 times, and over ten times lower in 2.", "DFT refines only the potential's lowest saddle for a stage, unless that fails. "], "caution": "Some of these results are doubtful; see the notes after them.", "molecules": {"RuCl4": {"spin": "singlet", "other_spins_over_it_kJ_mol": {"quintet": {"ωB97M-V": 25.2, "PW6B95-D3(BJ)": 20.9, "PBE0-D3(BJ)": 6.1, "r²SCAN-D4": -11.8}, "triplet": {"ωB97M-V": 33.0, "PW6B95-D3(BJ)": 28.4, "PBE0-D3(BJ)": 22.0, "r²SCAN-D4": 18.0}}, "charges_e": ["Ru +0.51"], "dipole_D": 0.01, "symmetry_number": 12}, "NH3": {"spin": "singlet", "reacting_bonds": ["N–H 1.01 Å, order 1.00"], "charges_e": ["N -0.33"], "dipole_D": 1.7, "symmetry_number": 3}, "RuH(NH2)Cl4": {"spin": "triplet", "reacting_bonds": ["Ru–N 2.03 Å, order 0.79", "Ru–H 1.56 Å, order 0.84"], "charges_e": ["Ru +0.56"], "dipole_D": 2.68, "symmetry_number": 1}}, "the_parted_bond_in_the_product": "N–H 3.43 Å, order 0.04", "reaction_enthalpy_at_298_K_kJ_mol": {"ωB97M-V": 184.0, "PW6B95-D3(BJ)": 164.8, "PBE0-D3(BJ)": 145.3, "r²SCAN-D4": 93.8, "range": "90.2 kJ/mol, 61% of their mean size", "signs": "agree"}, "of_which_zero_point_kJ_mol": -1.8, "reaction_entropy_at_298_K_J_mol_K": -132.2, "ωB97M-V_reaction_free_energy_at_1_bar_kJ_mol": {"100 °C": 232.9, "200 °C": 245.2, "300 °C": 257.0, "400 °C": 268.4}, "paths": [{"whole_spin": "singlet", "tries": 240, "path": "None was found, which doesn't show that the reaction is slow.", "lowest_complexes_found": [{"what": "the reactants' complex", "enthalpy_over_the_free_reactants_at_298_K_kJ_mol": {"ωB97M-V": -111.4, "PW6B95-D3(BJ)": -104.0, "PBE0-D3(BJ)": -109.5, "r²SCAN-D4": -107.0, "range": "7.4 kJ/mol, 7% of their mean size", "signs": "agree"}, "entropy_at_298_K_J_mol_K": -146.6, "parting": ["N–H 1.02 Å, order 0.97"], "forming": ["Ru–N 2.16 Å, order 0.48", "Ru–H 2.69 Å, order 0.00"], "charge_on_the_first_reactants_atoms_e": -0.24}]}, {"whole_spin": "triplet", "tries": 192, "path": "The lowest found, which DFT didn't confirm whole, so it has no rate. A lower one may exist.", "stages": [{"no_saddle_in_DFT": "The potential has one between the reactants' complex and the product. DFT converged one from it, but its descents didn't reach those minima.", "electronic_energy_of_the_potentials_saddle_over_the_free_reactants_kJ_mol": {"ωB97M-V": 226.5, "PW6B95-D3(BJ)": 219.9, "PBE0-D3(BJ)": 204.6, "r²SCAN-D4": 172.8, "range": "53.7 kJ/mol, 26% of their mean size", "signs": "agree"}}]}], "doubts": ["Some of these results are doubtful; see the notes after them."], "notes_on_the_results": {"caution": ["No singlet minimum was found for RuH(NH2)Cl4. In ωB97X-D3(BJ) every such start rearranged, the best to a form at least 254 kJ/mol lower, in which a new Cl–H bond has formed and a ligand has left the Ru. So the values below are for a high-lying triplet, and not for what the pair would really form."], "doubts": ["RuCl4 is lower as a quintet in r²SCAN-D4 (12 kJ/mol), but every method's values are for the singlet.", "RuH(NH2)Cl4 mixes spins (⟨S²⟩ is 2.49 in ωB97M-V, for 2), so one determinant describes it poorly, and nothing was projected out.", "In ωB97X-D3(BJ) RuH(NH2)Cl4 has a singlet form at least 254 kJ/mol lower, in which a new Cl–H bond has formed and a ligand has left the Ru, so it may not last."]}, "run_times": ["search over shapes, conformers and spins, with the learned potential OrbMol-v2, 3 runs (4 to 9 atoms): 12 to 41 s each on 4 vCPUs (AMD EPYC).", "ωB97X-D3(BJ) relaxations and vibrations, and single points in four functionals, in PySCF, 2 runs (5 to 9 atoms): 1,385 to 3,400 s each on 16 vCPUs (AMD EPYC).", "ωB97X-D3(BJ) relaxations and vibrations, and single points in four functionals, in PySCF (4 atoms): 16 s on 4 vCPUs (AMD EPYC).", "ωB97X-D3(BJ) relaxations and vibrations, and single points in four functionals, in PySCF (9 atoms): 4,125 s on 8 vCPUs (Intel Xeon).", "search for a reaction's path, with the learned potential OrbMol-v2, 4 runs (9 atoms): 178 to 265 s each on 16 vCPUs (AMD EPYC).", "ωB97X-D3(BJ) relaxation of a complex, its vibrations, and single points in four functionals, in PySCF (9 atoms): 742 s on 8 vCPUs (Intel Xeon).", "ωB97X-D3(BJ) saddle search and vibrations, and single points in four functionals, in PySCF (9 atoms): 8,998 s on 8 vCPUs (Intel Xeon).", "search for forms with the ligands in other places, with the learned potential OrbMol-v2 (9 atoms): 28 s on 4 vCPUs (AMD EPYC)."]}